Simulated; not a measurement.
{"material": "Pnma GdScO₃(001) on Ia-3 La₂O₃(110)", "family": "junctions of semiconductors and insulators", "design": {"substrate": "La2O3 Ia-3", "film": "GdScO3", "fit": 1}, "method": "One abrupt interface between two stoichiometric slabs in vacuum, at 0 K, with the film strained to the substrate. Indices are on the axes of each space group's standard setting. Each crystal was relaxed beforehand in r²SCAN+rVV10 in VASP. The learned potential PET-MAD ranked its faces and endings, and with D3 chose the arrangement, and but for magnetic metals and some other magnets set the film's thinning and inner displacements and each slab's far face, which DFT holds as they are. r²SCAN+rVV10 in our DFT code (PAW, 480 eV, dipole correction) relaxed up to 6 Å on each side of the interface, and the same atoms of each slab alone, for up to three pairs of endings. The values are those of the pair with the highest work of separation less the cost of its two cuts, which is the potential's less what the bare slabs gain in DFT. Band edges are those of the unstrained bulk crystals in HSE06, plus any spin–orbit shift from r²SCAN in VASP, lined up by the atoms' potentials in each slab's middle, and followed to the interface along any field there.", "check_against_measurements": {"summary": "The valence offsets were compared with published measurements on 103 pairs, whatever face was measured, and the conduction offsets on 40, many of them derived from measured gaps. They were 0.91 and 0.93 eV off (root mean square). Half of the valence offsets were within 0.38 eV, but 19 missed by over 1 eV, and the worst by 3.9 eV. Sorted afterwards, those with a face that is said to be made neutral by a partly filled plane, or with a warning of a field, did no better than predicting no change, and those with a gap of over 6 eV were about 1.2 eV off. The work and the dipole are unchecked. About a fifth of the library was added after this comparison: most of its magnets, ordered alloys and semimetals, every crystal of over 24 atoms, and those with Pr, Nd or a noble gas.", "properties": {"valence offset": {"bar": "missed, with a mean error in a change of 0.92 eV, against a bar of 0.35 and 1.76 for predicting no change", "least_change_taken_as_resolved": "0.95 eV"}, "conduction offset": {"bar": "missed, with a mean error in a change of 0.70 eV, against a bar of 0.35 and 1.42 for predicting no change", "least_change_taken_as_resolved": "0.95 eV"}}}, "known_limit": "Where our DFT code holds a lanthanide's 4f shell in the core, it uses pslibrary's PAW files with an added f projector. That projector was set by agreement with VASP, so a repeat in VASP isn't wholly independent.", "warnings": ["The 4f electrons of Gd are held in the core, as for a trivalent atom, by pslibrary's PAW files with an added f projector that was set by agreement with VASP.", "Only those faces of La₂O₃ that have small cells were tried, so it may have one of lower energy.", "Nothing tests how far the two crystals would react in time, or whether this interface could be grown. Other faces, endings or oxygen contents can give very different values."], "caution": "Some of these results are doubtful; see the notes after them.", "substrate": {"formula": "La2O3", "space_group": "Ia-3", "lattice_lengths_A": [11.335, 11.335, 11.335], "face": "(110)", "cells_in_the_ending": 1, "outer_planes_before_relaxing": "La₃O₄, LaO₂ at 0.4 Å, LaO₃ at 2.0 Å, La₃O₃ at 2.4 Å", "on_the_relaxed_bare_face": "each element's outermost atom lies at a depth of 0.0 Å for La and 0.0 Å for O", "hse06_gap_eV": 4.91, "r2scan_rvv10_gap_without_spin_orbit_coupling_eV": 3.78, "spin_orbit_coupling_included": true, "bare_ionisation_energy_eV": 5.04, "bare_electron_affinity_eV": 0.13}, "film": {"formula": "GdScO3", "space_group": "Pnma", "lattice_lengths_A": [5.74, 7.91, 5.451], "face": "(001)", "cells_in_the_ending": 1, "outer_planes_before_relaxing": "O₂, O at 0.4 Å, Gd₂Sc₂ at 1.0 Å, O at 1.7 Å", "on_the_relaxed_bare_face": "each element's outermost atom lies at a depth of 0.0 Å for O, 0.6 Å for Gd and 0.8 Å for Sc", "note": "The lattice lengths are the unstrained crystal's, and the bare levels the strained film's.", "hse06_gap_eV": 6.28, "r2scan_rvv10_gap_without_spin_orbit_coupling_eV": 5.03, "spin_orbit_coupling_included": true, "bare_ionisation_energy_eV": 6.62, "bare_electron_affinity_eV": 0.34}, "fit": "2 cells of GdScO₃(001) on 1 of La₂O₃(110), with [110] along [1-1-1], in 90.8 Å² and 240 atoms; the film is strained by +1.3% and −1.3% in the plane and +0.2% along its normal", "values": {"valence_offset_eV": -0.21, "conduction_offset_eV": 1.16, "work_of_separation_J_per_m2": 1.41, "shortest_distance_across_A": 2.09, "interface_dipole_eV": 1.37, "alignment": "straddling (type I), with the lower conduction edge in La₂O₃ and the higher valence edge in La₂O₃"}, "standard_errors": {"work_of_separation_J_per_m2": 0.01, "valence_offset_eV": 0.03, "conduction_offset_eV": 0.03, "interface_dipole_eV": 0.04, "shortest_distance_across_A": 0.07}, "definitions": {"valence_offset_eV": "The film's valence edge less the substrate's.", "conduction_offset_eV": "The film's conduction edge less the substrate's.", "work_of_separation_J_per_m2": "The energy to part the interface into two relaxed slabs, with the film still strained.", "shortest_distance_across_A": "The shortest distance between an atom of the substrate and one of the film.", "interface_dipole_eV": "How far joining raises the film's levels against the substrate's, from where a common vacuum level puts them.", "standard_errors": "Rough allowances for tied endings, a field in a slab, charge in r²SCAN's bands or a semimetal's gap on the k-mesh. They aren't statistical, and leave out the method's own error."}, "search": ["the learned potential PET-MAD, with D3's dispersion, relaxed 64 placings of 2 pairs of endings, and has a work of separation of 1.49 J/m² for this one", "La₂O₃ ends, before relaxing and in one cell of its face, in La₃O₄, LaO₂ at 0.4 Å, LaO₃ at 2.0 Å, La₃O₃ at 2.4 Å", "GdScO₃ ends, before relaxing and in one cell of its face, in O₂, O at 0.4 Å, Gd₂Sc₂ at 1.0 Å, O at 1.7 Å", "the potential has no spin, and was given Y in place of Gd"], "other_endings": ["in the same DFT with La₂O₃ ending in LaO₃, La₃O₃ at 0.4 Å, La₃O₄ at 2.2 Å, LaO₂ at 2.5 Å, which ranks 0.02 J/m² behind: valence offset −0.16 eV, conduction offset +1.21 eV, dipole +1.29 eV and work of separation 1.39 J/m², with a bare ionisation energy of 5.17 eV for La₂O₃ and Gd–O nearest across (its joined cell's furthest atom, of Gd, moved 0.61 Å)", "another pair of endings ties with the first, in this ranking or in the potential's alone, so its values could have come first"], "bonding": "shortest distance across 2.09 Å (Sc–O, the film's atom first); contacts within 1.17 times their covalent radii and 0.7 Å of both atoms' shortest: Sc–O 4.4 per nm² at 2.09–2.21 Å, O–La 8.8 per nm² at 2.32–3.02 Å, Gd–O 2.2 per nm² at 2.51–2.55 Å", "structure": {"cell_A": [[9.816, 0.0, 0.0], [-3.272, 9.255, 0.0], [0.0, 0.0, 51.2]], "symbols": "O La O O La La O O La O La O O O La La O O O La O La O O La La O O La O La O O O La La O O O La O La O O La La O O La O La O O O La La O O O La O La O O La La O O La O La O O O La La O O O La O La O O La La O O La O La O O O La La O O O La O O O Gd Sc Sc Gd O O O O O O Gd Sc Sc Gd O O O O O O Gd Sc Sc Gd O O O O O O Gd Sc Sc Gd O O O O O O Gd Sc Sc Gd O O O O O O Gd Sc Sc Gd O O O O O O Gd Sc Sc Gd O O O O O O Gd Sc Sc Gd O O O O O O Gd Sc Sc Gd O O O O O O Gd Sc Sc Gd O O O O O O Gd Sc Sc Gd O O O O O O Gd Sc Sc Gd O O O O O O Gd Sc Sc Gd O O O O O O Gd Sc Sc Gd O O O", "substrate_atoms": 100, "positions_from_the_learned_potential_A": [[0.89, 4.56, 6.77], [4.71, 0.27, 6.82], [4.1, 2.51, 6.83], [7.11, 6.4, 6.97], [1.66, 2.4, 7.05], [4.95, 6.99, 7.03], [2.65, 7.5, 7.05], [-0.66, 2.12, 7.3], [-1.37, 4.48, 7.21], [2.57, 0.05, 7.38], [1.82, 5.77, 8.54], [5.63, 8.33, 8.71], [5.63, 0.94, 8.8], [4.32, 5.66, 8.75], [4.75, 3.27, 8.93], [-1.8, 7.83, 8.83], [7.13, 3.61, 9.02], [2.26, 3.37, 9.07], [-0.55, 5.78, 9.03], [8.03, 1.32, 9.14], [-0.79, 9.17, 10.62], [4.72, 7.08, 10.72], [2.24, 6.9, 10.69], [-0.53, 2.46, 10.85], [-1.62, 4.64, 10.93], [4.9, 0.01, 10.93], [7.09, 6.81, 10.98], [4.31, 2.36, 11.14], [1.83, 2.19, 11.14], [7.34, 0.05, 11.22], [-1.45, 7.97, 12.68], [7.1, 3.46, 12.75], [4.31, 5.95, 12.76], [-0.55, 5.64, 12.84], [1.82, 6.05, 12.91], [8.37, 1.42, 12.91], [2.23, 3.67, 12.97], [0.9, 8.36, 13.05], [0.9, 0.9, 13.06], [4.72, 3.6, 13.13], [4.17, 9.25, 14.61], [7.99, 4.76, 14.68], [-2.49, 7.17, 14.7], [4.06, 2.02, 14.82], [4.91, 6.94, 14.91], [1.64, 2.31, 14.91], [-0.78, 2.61, 15.0], [2.49, 6.72, 15.12], [1.82, 9.12, 15.14], [5.65, 4.64, 15.21], [8.37, 1.02, 16.69], [2.38, 3.73, 16.76], [-0.9, 5.52, 16.77], [1.04, 0.95, 16.85], [-1.82, 7.83, 16.91], [4.72, 3.21, 16.91], [0.55, 8.24, 16.98], [5.5, 7.94, 17.06], [5.99, 1.17, 17.07], [1.45, 5.92, 17.14], [5.76, 4.56, 18.62], [1.45, 2.45, 18.69], [8.77, 2.27, 18.71], [2.72, 7.07, 18.83], [4.91, 0.0, 18.92], [-1.64, 4.63, 18.92], [3.82, 2.18, 19.01], [-2.23, 6.98, 19.13], [5.09, 6.81, 19.15], [0.78, 4.7, 19.22], [5.12, 3.35, 20.75], [0.53, 8.1, 20.79], [1.0, 1.31, 20.79], [5.96, 0.98, 20.82], [8.32, 1.4, 20.86], [1.82, 5.99, 20.92], [5.5, 8.28, 21.01], [7.53, 3.76, 21.0], [4.14, 5.54, 21.0], [-1.89, 8.22, 21.12], [0.77, 4.61, 22.66], [4.64, 0.09, 22.6], [3.75, 2.32, 22.38], [7.27, 6.57, 22.85], [1.5, 2.3, 22.94], [4.81, 6.84, 23.0], [2.46, 7.33, 22.98], [9.07, 1.97, 23.05], [8.18, 4.36, 23.22], [-0.94, 9.24, 23.2], [1.66, 5.75, 24.67], [5.52, 8.11, 25.17], [5.75, 0.75, 25.67], [3.96, 5.04, 23.97], [4.52, 3.0, 24.58], [-1.86, 7.78, 24.76], [6.49, 2.8, 23.56], [1.84, 3.55, 25.6], [-0.8, 5.61, 25.33], [7.91, 1.1, 24.84], [4.99, 6.95, 44.43], [7.96, 4.85, 44.43], [7.49, 0.4, 44.17], [5.92, 5.12, 43.72], [-0.59, 6.23, 43.65], [5.88, 8.61, 43.66], [2.92, 7.81, 43.62], [4.61, 3.26, 43.38], [3.25, 5.77, 42.57], [0.9, 7.42, 42.57], [5.01, 8.13, 41.93], [5.79, 0.62, 41.92], [6.23, 5.54, 41.64], [1.33, 5.56, 41.12], [7.66, 4.07, 40.96], [4.37, 6.41, 40.96], [-2.36, 7.3, 40.83], [2.58, 7.31, 40.25], [3.9, 4.7, 39.88], [6.18, 3.04, 39.9], [5.55, 7.03, 39.34], [7.86, 5.31, 39.3], [7.49, 0.38, 38.95], [5.85, 5.01, 38.37], [-0.51, 6.44, 38.25], [6.03, 8.76, 38.25], [2.95, 7.87, 38.14], [4.58, 3.25, 37.56], [3.25, 5.85, 37.17], [0.93, 7.58, 37.22], [4.88, 8.16, 36.61], [5.84, 0.64, 36.56], [6.21, 5.56, 36.22], [1.31, 5.56, 35.63], [7.67, 4.13, 35.52], [4.4, 6.44, 35.52], [-2.33, 7.32, 35.41], [2.58, 7.32, 34.83], [3.92, 4.72, 34.43], [6.23, 2.99, 34.48], [5.55, 7.03, 33.88], [7.86, 5.31, 33.84], [7.49, 0.38, 33.49], [5.85, 5.01, 32.91], [-0.51, 6.44, 32.79], [6.03, 8.76, 32.79], [2.95, 7.87, 32.68], [4.58, 3.25, 32.1], [3.25, 5.85, 31.71], [0.93, 7.58, 31.76], [4.88, 8.18, 31.17], [5.86, 0.63, 31.11], [6.21, 5.55, 30.75], [1.31, 5.58, 30.18], [7.74, 4.11, 30.1], [4.34, 6.51, 30.1], [-2.34, 7.31, 29.93], [2.53, 7.38, 29.4], [3.85, 4.74, 29.08], [6.24, 3.07, 29.08], [5.5, 7.05, 28.51], [7.87, 5.37, 28.49], [7.46, 0.33, 27.94], [5.83, 5.04, 27.8], [-0.53, 6.33, 27.33], [5.98, 8.66, 27.31], [2.5, 8.09, 27.25], [4.71, 3.42, 26.84], [3.09, 6.12, 26.54], [0.49, 7.9, 26.33], [1.72, 2.32, 44.43], [4.69, 0.22, 44.43], [0.95, 5.02, 44.17], [2.65, 0.5, 43.72], [5.96, 1.6, 43.65], [2.6, 3.98, 43.66], [-0.35, 3.18, 43.62], [-1.94, 7.88, 43.38], [-0.02, 1.14, 42.57], [7.44, 2.8, 42.57], [1.74, 3.5, 41.93], [-0.75, 5.25, 41.92], [2.96, 0.92, 41.64], [7.87, 0.93, 41.12], [1.12, 8.7, 40.96], [1.1, 1.79, 40.96], [4.18, 2.68, 40.83], [-0.69, 2.68, 40.25], [0.63, 0.08, 39.88], [-0.36, 7.67, 39.9], [2.28, 2.41, 39.34], [4.59, 0.68, 39.3], [0.94, 5.0, 38.95], [2.58, 0.38, 38.37], [6.03, 1.81, 38.25], [2.76, 4.13, 38.25], [-0.33, 3.24, 38.14], [-1.96, 7.88, 37.56], [-0.03, 1.22, 37.17], [7.48, 2.95, 37.22], [1.61, 3.54, 36.61], [-0.7, 5.26, 36.56], [2.94, 0.93, 36.22], [7.85, 0.93, 35.63], [1.12, 8.75, 35.52], [1.13, 1.81, 35.52], [4.21, 2.7, 35.41], [-0.7, 2.69, 34.83], [0.64, 0.09, 34.43], [-0.32, 7.62, 34.48], [2.28, 2.41, 33.88], [4.59, 0.68, 33.84], [0.94, 5.0, 33.49], [2.58, 0.38, 32.91], [6.03, 1.81, 32.79], [2.76, 4.13, 32.79], [-0.33, 3.24, 32.68], [-1.96, 7.88, 32.1], [-0.03, 1.22, 31.71], [7.48, 2.95, 31.76], [1.66, 3.54, 31.13], [-0.67, 5.21, 31.14], [2.93, 0.94, 30.76], [7.89, 0.91, 30.15], [1.13, 8.78, 30.12], [1.11, 1.83, 30.1], [4.19, 2.71, 29.97], [-0.69, 2.67, 29.35], [0.52, 0.1, 29.06], [-0.28, 7.64, 29.07], [2.19, 2.42, 28.39], [4.6, 0.74, 28.41], [0.89, 4.97, 28.02], [2.47, 0.26, 27.64], [6.12, 1.89, 27.38], [2.78, 4.26, 27.35], [-0.02, 2.97, 27.19], [-2.09, 7.68, 27.04], [0.42, 0.98, 26.34], [7.73, 2.81, 26.41]], "relaxed_positions_A": [[0.89, 4.56, 6.77], [4.71, 0.27, 6.82], [4.1, 2.51, 6.83], [7.11, 6.4, 6.97], [1.66, 2.4, 7.05], [4.95, 6.99, 7.03], [2.65, 7.5, 7.05], [-0.66, 2.12, 7.3], [-1.37, 4.48, 7.21], [2.57, 0.05, 7.38], [1.82, 5.77, 8.54], [5.63, 8.33, 8.71], [5.63, 0.94, 8.8], [4.32, 5.66, 8.75], [4.75, 3.27, 8.93], [-1.8, 7.83, 8.83], [7.13, 3.61, 9.02], [2.26, 3.37, 9.07], [-0.55, 5.78, 9.03], [8.03, 1.32, 9.14], [-0.79, 9.17, 10.62], [4.72, 7.08, 10.72], [2.24, 6.9, 10.69], [-0.53, 2.46, 10.85], [-1.62, 4.64, 10.93], [4.9, 0.01, 10.93], [7.09, 6.81, 10.98], [4.31, 2.36, 11.14], [1.83, 2.19, 11.14], [7.34, 0.05, 11.22], [-1.45, 7.97, 12.68], [7.1, 3.46, 12.75], [4.31, 5.95, 12.76], [-0.55, 5.64, 12.84], [1.82, 6.05, 12.91], [8.37, 1.42, 12.91], [2.23, 3.67, 12.97], [0.9, 8.36, 13.05], [0.9, 0.9, 13.06], [4.72, 3.6, 13.13], [4.17, 9.25, 14.61], [7.99, 4.76, 14.68], [-2.49, 7.17, 14.7], [4.06, 2.02, 14.82], [4.91, 6.94, 14.91], [1.64, 2.31, 14.91], [-0.78, 2.61, 15.0], [2.49, 6.72, 15.12], [1.82, 9.12, 15.14], [5.65, 4.64, 15.21], [8.37, 1.02, 16.69], [2.38, 3.73, 16.76], [-0.9, 5.52, 16.77], [1.04, 0.95, 16.85], [-1.82, 7.83, 16.91], [4.72, 3.21, 16.91], [0.55, 8.24, 16.98], [5.5, 7.94, 17.06], [5.99, 1.17, 17.07], [1.45, 5.92, 17.14], [5.76, 4.56, 18.62], [1.45, 2.45, 18.69], [8.77, 2.27, 18.71], [2.72, 7.07, 18.83], [4.91, 0.0, 18.92], [-1.64, 4.63, 18.92], [3.82, 2.18, 19.01], [-2.23, 6.98, 19.13], [5.09, 6.81, 19.15], [0.78, 4.7, 19.22], [5.12, 3.35, 20.76], [0.54, 8.09, 20.82], [1.0, 1.3, 20.8], [5.98, 0.97, 20.82], [8.33, 1.41, 20.88], [1.81, 6.0, 20.92], [5.5, 8.28, 21.04], [7.54, 3.78, 21.02], [4.14, 5.55, 21.02], [-1.88, 8.21, 21.14], [0.76, 4.63, 22.69], [4.66, 0.11, 22.61], [3.74, 2.33, 22.38], [7.29, 6.59, 22.9], [1.51, 2.3, 22.95], [4.82, 6.84, 23.0], [2.47, 7.34, 23.02], [9.07, 1.97, 23.09], [8.18, 4.35, 23.24], [-0.93, 9.25, 23.25], [1.69, 5.73, 24.68], [5.51, 8.11, 25.23], [5.71, 0.77, 25.69], [4.01, 5.03, 24.0], [4.51, 2.97, 24.6], [-1.85, 7.79, 24.81], [6.47, 2.75, 23.54], [1.89, 3.52, 25.61], [-0.79, 5.59, 25.37], [7.88, 1.09, 24.86], [4.99, 6.94, 44.5], [7.96, 4.84, 44.49], [7.49, 0.38, 44.24], [5.92, 5.11, 43.78], [-0.59, 6.22, 43.72], [5.87, 8.6, 43.73], [2.92, 7.8, 43.69], [4.61, 3.24, 43.44], [3.25, 5.76, 42.63], [0.9, 7.41, 42.63], [5.01, 8.12, 41.99], [5.79, 0.61, 41.98], [6.23, 5.53, 41.7], [1.32, 5.54, 41.18], [7.66, 4.06, 41.02], [4.36, 6.4, 41.02], [-2.36, 7.29, 40.9], [2.57, 7.3, 40.31], [3.9, 4.69, 39.95], [6.18, 3.03, 39.97], [5.55, 7.02, 39.4], [7.86, 5.3, 39.36], [7.48, 0.36, 39.01], [5.85, 5.0, 38.43], [-0.51, 6.43, 38.32], [6.03, 8.75, 38.32], [2.94, 7.86, 38.21], [4.58, 3.24, 37.62], [3.24, 5.84, 37.23], [0.93, 7.57, 37.28], [4.88, 8.15, 36.67], [5.84, 0.62, 36.63], [6.21, 5.55, 36.28], [1.31, 5.55, 35.7], [7.67, 4.12, 35.59], [4.4, 6.43, 35.59], [-2.33, 7.31, 35.47], [2.57, 7.3, 34.89], [3.91, 4.71, 34.5], [6.22, 2.98, 34.55], [5.55, 7.02, 33.94], [7.86, 5.3, 33.9], [7.48, 0.36, 33.55], [5.85, 5.0, 32.97], [-0.51, 6.43, 32.86], [6.03, 8.75, 32.86], [2.94, 7.86, 32.74], [4.58, 3.24, 32.16], [3.24, 5.84, 31.77], [0.93, 7.57, 31.82], [4.91, 8.15, 31.23], [5.84, 0.63, 31.17], [6.19, 5.51, 30.76], [1.31, 5.57, 30.2], [7.73, 4.1, 30.14], [4.35, 6.49, 30.15], [-2.34, 7.31, 29.97], [2.56, 7.41, 29.46], [3.83, 4.76, 29.11], [6.26, 3.04, 29.11], [5.47, 7.08, 28.56], [7.9, 5.34, 28.54], [7.48, 0.36, 27.92], [5.85, 5.07, 27.79], [-0.53, 6.32, 27.34], [5.97, 8.65, 27.32], [2.52, 8.08, 27.27], [4.69, 3.38, 26.88], [3.12, 6.08, 26.57], [0.46, 7.9, 26.34], [1.72, 2.31, 44.5], [4.68, 0.21, 44.49], [0.95, 5.01, 44.24], [2.65, 0.48, 43.78], [5.95, 1.59, 43.72], [2.6, 3.97, 43.73], [-0.35, 3.17, 43.69], [-1.94, 7.87, 43.44], [-0.03, 1.13, 42.63], [7.44, 2.79, 42.63], [1.74, 3.49, 41.99], [-0.75, 5.24, 41.98], [2.96, 0.9, 41.7], [7.87, 0.92, 41.18], [1.12, 8.69, 41.02], [1.09, 1.78, 41.02], [4.18, 2.67, 40.9], [-0.7, 2.67, 40.31], [0.63, 0.06, 39.95], [-0.36, 7.66, 39.97], [2.27, 2.39, 39.4], [4.59, 0.67, 39.36], [0.94, 4.99, 39.01], [2.57, 0.37, 38.43], [6.03, 1.8, 38.32], [2.76, 4.12, 38.32], [-0.33, 3.23, 38.21], [-1.97, 7.86, 37.62], [-0.03, 1.21, 37.23], [7.47, 2.94, 37.28], [1.61, 3.53, 36.67], [-0.71, 5.25, 36.63], [2.94, 0.92, 36.28], [7.85, 0.92, 35.7], [1.12, 8.74, 35.59], [1.12, 1.8, 35.59], [4.21, 2.69, 35.47], [-0.7, 2.68, 34.89], [0.64, 0.08, 34.5], [-0.32, 7.61, 34.55], [2.27, 2.39, 33.94], [4.59, 0.67, 33.9], [0.94, 4.99, 33.55], [2.57, 0.37, 32.97], [6.03, 1.8, 32.86], [2.76, 4.12, 32.86], [-0.33, 3.23, 32.74], [-1.97, 7.86, 32.16], [-0.03, 1.21, 31.77], [7.47, 2.94, 31.82], [1.68, 3.52, 31.19], [-0.69, 5.22, 31.2], [2.9, 0.89, 30.77], [7.88, 0.89, 30.17], [1.13, 8.77, 30.17], [1.1, 1.83, 30.15], [4.19, 2.7, 30.0], [-0.67, 2.7, 29.41], [0.5, 0.12, 29.08], [-0.24, 7.61, 29.09], [2.18, 2.44, 28.44], [4.62, 0.73, 28.46], [0.91, 4.98, 28.02], [2.47, 0.26, 27.67], [6.1, 1.89, 27.4], [2.79, 4.24, 27.36], [-0.02, 2.98, 27.21], [-2.13, 7.6, 27.11], [0.47, 0.95, 26.35], [7.7, 2.82, 26.41]], "largest_force_eV_per_A": 0.018}, "notes_on_the_results": {"warnings": ["In the slab of GdScO₃, the elements' potentials have shifted from the bulk's by amounts that differ by 0.28 eV, and their mean places its edges.", "The joined cell has rearranged, moving an atom of O in La₂O₃ by 1.8 Å, and another search could end elsewhere."]}, "run_times": ["structure search with the learned potential PET-MAD and D3 (240 atoms): 856 s on 16 vCPUs (AMD EPYC).", "r²SCAN+rVV10 potentials and edges of a bulk crystal in our DFT code (40 atoms): 14 s on 16 vCPUs (AMD EPYC).", "HSE06 band edges of a bulk crystal in our DFT code (40 atoms): 18 s on 60 vCPUs (AMD EPYC).", "r²SCAN+rVV10 potentials and edges of a bulk crystal in our DFT code (20 atoms): 10 s on 16 vCPUs (AMD EPYC).", "HSE06 band edges of a bulk crystal in our DFT code (20 atoms): 62 s on 60 vCPUs (AMD EPYC).", "r²SCAN+rVV10 relaxation of a slab in our DFT code, 5 runs (140 to 240 atoms): 624 to 5,791 s each on 16 vCPUs (AMD EPYC, Intel Xeon).", "r²SCAN+rVV10 single point of a slab in our DFT code, 3 runs (140 to 240 atoms): 117 to 2,276 s each on 16 vCPUs (AMD EPYC, Intel Xeon).", "r²SCAN+rVV10 relaxation of a slab in our DFT code, 2 runs (100 atoms): 124 to 125 s each on 16 vCPUs (AMD EPYC).", "r²SCAN+rVV10 single point of a slab in our DFT code, 2 runs (100 atoms): 51 to 101 s each on 16 vCPUs (AMD EPYC, Intel Xeon)."]}